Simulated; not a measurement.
{"property": "ideal shear strength", "host": "RuSi", "host_structure": "B2", "load": "shear on (1 2 3) along [1 1 -1]", "series": ["Ideal strengths of B2 RuSi", "The ideal strength of B2 crystals in shear on (1 2 3) along [1 1 -1]"], "definition": "The crystal's (1 2 3) planes, whose normal is z, are sheared evenly towards [1 1 -1], which is x, with its atoms and the other five stresses relaxed. The ideal strength is the first peak of the true stress against the engineering strain, along a path that keeps the cell's periodicity and the symmetry that the load leaves. It is an upper bound for a crystal with no defects, and real ones usually fail far below it.", "method": "r²SCAN, PBEsol and RPBE each relaxed the crystal and followed its own path, in VASP 6.6.1 (a patched build), in a cell of 2 atoms with 6,750 k-points and Methfessel–Paxton smearing of 0.2 eV. All values are from plane waves to 600 eV and the PAW datasets Ru_sv_GW and Si. Stresses were corrected for the basis's Pulay stress. An optimiser of ours relaxed whatever the load's symmetry leaves free, until what was left should change the stress by about 1% or 0.02 GPa, though a point, even the peak, can be some 6% high where the crystal is about to give way. The highest point was then nudged, within that symmetry, and relaxed again more tightly. A fall of under 2% or 0.12 GPa isn't counted as a peak. The peak is the highest calculated point, so its strain can be off by half a step, and its stress can be about 2% low. The runs had no spin, and at the highest stress a start from parallel moments found no lower state. r²SCAN's path was tested near its highest stress, and further back if it was unstable there. The test took the phonons by finite displacements (Phonopy), at the 16 wavevectors of a supercell of 32 atoms with 160 k-points, and long waves in every direction from the elastic constants under that stress. It misses instabilities at other wavevectors, and any that has healed by that strain. Wavevectors are in the conventional cell's reciprocal vectors. A long wave's stiffness isn't given where a phonon at Γ is imaginary. There is no spin–orbit coupling, zero-point motion or temperature.", "known_errors": "On the cases calculated so far, the main method missed its check against published measurements, most of them taken from abstracts or at second hand: a crystal's lowest limit in shear differed from the stress at an indenter's first pop-in by 38% (1.9 GPa) at the median of 22 crystals, and was the higher in 12, and the order was right in 83% of the pairs whose measurements differ by over 30%. In a sample of cases, a finer k-mesh with less smearing moved most peaks by under 1%, but several metals' by up to 7%. Where a curve pauses, the mesh can also decide whether that pause counts as the first peak, and so change the value severalfold. Single points in a second code, our DFT code, on the same structures gave most peak stresses within 2%, and all over 1 GPa within 6%. A metal's first slope is less certain than its peak. ", "peak_stress_GPa": {"r2SCAN": 19.5, "PBEsol": 19.3, "RPBE": 16.4}, "agreement": "The methods span 3.1 GPa, or 17% of their mean size.", "strain_at_the_peak_percent": {"r2SCAN": 24.5, "PBEsol": 24.5, "RPBE": 24.5}, "how_the_path_ends": {"r2SCAN, PBEsol and RPBE": "The stress passes through a smooth peak."}, "earlier_instability": "In r²SCAN the path becomes unstable at about 11.3% strain and 14.2 GPa, which is 73% of its highest stress, by a soft phonon at q = (0.5, 0, 0.5). Beyond that the crystal would leave this path. It may fail there, or turn into a less symmetric form that carries more, which wasn't followed.", "peak_stress_over_modulus_under_this_load_r2SCAN": 0.152, "unstrained_crystal": {"space_group": "Pm-3m (221)", "conventional_cell_to_which_the_indices_refer": {"r2SCAN": {"a_ang": 2.913}, "PBEsol": {"a_ang": 2.911}, "RPBE": {"a_ang": 2.948}}, "modulus_under_this_load_from_the_elastic_constants_r2SCAN_GPa": 128, "the_same_from_a_parabola_through_the_path's_first_three_points_r2SCAN_GPa": 125, "structure_r2SCAN": {"cell_ang": [[1.682, -2.248, 0.779], [1.682, 1.798, 1.557], [-1.682, -0.45, 2.336]], "atoms_ang": ["Ru 0.000 0.000 0.000", "Si 0.841 -0.450 2.336"]}}, "path_r2SCAN": {"columns": ["strain_percent", "stress_GPa", "energy_meV_per_atom", "volume_change_percent", "strain_along_z_percent", "the_Ru–Si_bond_that_stretches_most_ang"], "rows": ["0.0 | 0.0 | 0.0 | 0.0 | 0.0 | 2.523", "1.4 | 1.8 | 1.0 | 0.0 | 0.3 | 2.542", "3.5 | 4.66 | 6.1 | 0.1 | 0.8 | 2.571", "7.0 | 9.4 | 25.0 | 0.5 | 1.7 | 2.624", "10.5 | 13.6 | 55.9 | 1.0 | 3.0 | 2.684", "14.0 | 16.5 | 96.3 | 1.8 | 4.5 | 2.749", "17.5 | 18.4 | 143.1 | 2.7 | 6.2 | 2.821", "21.0 | 19.3 | 193.0 | 3.7 | 8.0 | 2.895", "24.5 | 19.5 | 244.4 | 4.8 | 9.9 | 2.972", "28.0 | 18.8 | 295.2 | 5.8 | 11.7 | 3.045"]}, "tests_of_stability_r2SCAN": {"columns": ["strain_percent", "lowest_phonon", "stiffness_of_the_softest_long_wave_GPa"], "rows": ["7.0 | 3.20 THz at q = (0.5, 0, 0.5) | 73.9", "10.5 | 1.37 THz at q = (0.5, 0, 0.5) | 63.9", "14.0 | 2.52i THz at q = (0.5, 0, 0.5) | –", "21.0 | 4.16i THz at q = (0.5, 0, 0.5) | –"]}, "path_PBEsol_strain_percent_and_stress_GPa": "0.0 0.0; 1.4 1.81; 3.5 4.66; 7.0 9.32; 10.5 13.4; 14.0 16.3; 17.5 18.2; 21.0 19.2; 24.5 19.3; 28.0 18.6", "path_RPBE_strain_percent_and_stress_GPa": "0.0 0.0; 1.4 1.58; 3.5 4.01; 7.0 7.98; 10.5 11.5; 14.0 14.0; 17.5 15.5; 21.0 16.3; 24.5 16.4; 28.0 16.0", "at_the_highest_stress_r2SCAN": {"space_group": "P-1 (2)", "stresses_xx_yy_zz_yz_xz_xy_GPa_tension_positive": [0.0, 0.0, 0.0, 0.02, 19.5, 0.02], "bonds_in_the_cell_with_their_lengths_unstrained_and_here_ang": ["2 Ru–Si: 2.52 to 2.97", "1 Ru–Ru: 2.91 to 3.14", "1 Si–Si: 2.91 to 3.14", "1 Ru–Ru: 2.91 to 3.01", "1 Si–Si: 2.91 to 3.01", "2 Ru–Si: 2.52 to 2.48", "2 Ru–Si: 2.52 to 2.46", "1 Ru–Ru: 2.91 to 2.83", "1 Si–Si: 2.91 to 2.83", "2 Ru–Si: 2.52 to 2.44"], "structure": {"cell_ang": [[1.848, -2.214, 0.856], [2.029, 1.682, 1.711], [-1.078, -0.532, 2.567]], "atoms_ang": ["Ru 0.000 0.000 0.000", "Si 1.399 -0.532 2.567"]}}, "run_times": ["r²SCAN relaxation of the crystal, in VASP (2 atoms): 210 s on 16 vCPUs (AMD EPYC).", "r²SCAN relaxations along the path, in VASP, 3 runs (2 atoms): 1,036 to 1,385 s each on 16 vCPUs (AMD EPYC).", "r²SCAN single point at the peak, and a trial of moments, in VASP (2 atoms): 1,312 s on 16 vCPUs (Intel Xeon).", "r²SCAN phonons and stiffness of the unstrained crystal, in VASP (32 atoms): 1,200 s on 32 vCPUs (AMD EPYC).", "r²SCAN phonons and stiffness of the strained crystal, in VASP, 4 runs (32 atoms): 6,169 to 7,986 s each on 32 vCPUs (AMD EPYC).", "PBEsol relaxation of the crystal, in VASP (2 atoms): 18 s on 16 vCPUs (AMD EPYC).", "PBEsol relaxations along the path, in VASP (2 atoms): 1,332 s on 16 vCPUs (Intel Xeon).", "RPBE relaxation of the crystal, in VASP (2 atoms): 32 s on 16 vCPUs (AMD EPYC).", "RPBE relaxations along the path, in VASP, 2 runs (2 atoms): 324 to 1,231 s each on 16 vCPUs (AMD EPYC, Intel Xeon)."]}